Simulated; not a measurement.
{"formula": "Ra3SrSe4", "space_group": "Cmmm", "property": "band gap", "method": {"name": "HSE06, without phonons or spin–orbit coupling, but for the values that name the coupling", "program": "dft", "known_error": "In our tests on 150 semiconductors to which it gave 1 to 4 eV, HSE06 missed the measured gap by 0.3 eV on average, and was up to about 1 eV too narrow in ionic ones."}, "notes": ["The change that spin–orbit coupling makes to the gap is from HSE06 made self-consistent with it.", "In our tests on 16 gaps under 4 eV, HSE06 with the coupling was 0.2 eV narrower than measured on average, and it can be 1 eV narrower in an ionic crystal.", "Coordinates of k are in the reciprocal axes of the conventional cell.", "The remaining notes are on the crystal's structure and ground state.", "Nearly all the compounds of Ra from which the hull is built are copies of like elements' compounds, so a missing competing phase is likelier than usual."], "values": {"band_gap_eV": 2.96, "gap_type": "indirect, but nearly direct", "valence_top_at": "Γ", "conduction_bottom_at": "zone-boundary point k = (0, 1, 0.5)", "least_direct_gap_eV": 2.98, "least_direct_gap_at": "Γ", "band_gap_with_spin_orbit_eV": 2.73, "gap_type_with_spin_orbit": "direct, or nearly so", "least_direct_gap_with_spin_orbit_eV": 2.73}, "structure": {"cell": {"a": 9.447, "b": 13.344, "c": 4.716}, "sites": [["Ra", "2a", 0, 0, 0], ["Ra", "4f", 0.25, 0.25, 0.5], ["Sr", "2b", 0.5, 0, 0], ["Se", "4h", 0.2634, 0, 0.5], ["Se", "4i", 0, 0.2574, 0]], "relaxed_in": "r²SCAN+rVV10", "starting_structure": "a guess, made by putting other elements into another crystal's structure, with its cell estimated from like compounds, by learned potentials and a fit to DFT's volumes"}, "ground_state": {"method": "r²SCAN+rVV10", "program": "dft", "energy_above_hull_meV_per_atom": 28, "band_gap_eV": 2.46, "band_gap_with_spin_orbit_eV": 2.24, "magnetic_order": "none"}, "run_times": {"this_property": ["HSE06 single point with band energies (8 atoms, 45 k-points, bands at 5 k-points): 19 s on 32 vCPUs (AMD EPYC).", "HSE06 single point with band energies (8 atoms, 12 k-points, bands at 1 k-point): 8 s on 16 vCPUs (Intel Xeon).", "HSE06+SOC single point with band energies (8 atoms, 12 k-points, bands at 1 k-point): 4.5 min on 32 vCPUs (Intel Xeon).", "Together these used 2.6 vCPU-hours."]}}